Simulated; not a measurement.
{"series": "Ordered monolayers: R–PO(OH)₂ → RPO₃H* + ½ H₂; bare Pd(111); 4.36 molecules per nm²", "what_changes": "the tail", "about": "These values are gathered from the members' own records, and the series may have further members that aren't given here. A pair of members is compared in the methods that have both. The methods disagree on it if two put it in opposite orders, each by more than any stated margin, and it's otherwise too close to tell if one is within that margin. Signs are counted likewise. A percentage is null where the mean size is within the margin. Agreement between methods doesn't show that they're right.", "quantities": [{"quantity": "the energy of the equation, per molecule, in eV", "methods_and_checks": ["Plane-wave PAW DFT in VASP 6.6.1, at 0 K with no vibrations. rev-vdW-DF2 relaxed the structures, and r²SCAN+rVV10, optB88-vdW and BEEF-vdW are single points on those. These calculations missed our marks against measured monolayers, as their changes of work function are off by 69 to 87%, mostly too negative, and their energies are unchecked. A second, harder search of 55 random layers found a packing over 0.1 eV lower for 3 of them, by up to 0.3 eV (16%). It moved their changes of work function, which depend strongly on the packing, by about 0.14 eV (12%) on average, and by up to 1.6 eV."], "members": [{"member": "R = butyl", "rev-vdW-DF2": -1.21, "r²SCAN+rVV10": -1.44, "optB88-vdW": -1.47, "BEEF-vdW": -0.66}, {"member": "R = phenyl", "note": "A run with spin in rev-vdW-DF2, on the relaxations' k-points, kept 0.5 μB a cell, which the values leave out.", "rev-vdW-DF2": -1.25, "r²SCAN+rVV10": -1.53, "optB88-vdW": -1.49, "BEEF-vdW": -0.59}, {"member": "R = octyl", "rev-vdW-DF2": -1.55, "r²SCAN+rVV10": -1.79, "optB88-vdW": -1.93, "BEEF-vdW": -0.92}, {"member": "R = dodecyl", "note": "A run with spin in rev-vdW-DF2, on the relaxations' k-points, kept 0.5 μB a cell, which the values leave out.", "rev-vdW-DF2": -1.86, "r²SCAN+rVV10": -2.14, "optB88-vdW": -2.39, "BEEF-vdW": -1.06}, {"member": "R = octadecyl", "note": "A run with spin in rev-vdW-DF2, on the relaxations' k-points, kept 0.4 μB a cell, which the values leave out.", "rev-vdW-DF2": -2.4, "r²SCAN+rVV10": -2.69, "optB88-vdW": -3.14, "BEEF-vdW": -1.45}], "agreement": {"margin": 0.1, "all methods": {"on_each_member's_sign": {"agree": 5, "disagree": 0}, "on_each_pair's_order": {"agree": 9, "disagree": 0, "too_close_to_tell": 1}}, "r²SCAN+rVV10 against rev-vdW-DF2": {"on_each_member's_sign": {"agree": 5, "disagree": 0}, "on_each_pair's_order": {"agree": 9, "disagree": 0, "too_close_to_tell": 1}, "mean_difference": -0.264, "mean_absolute_difference_as_percent_of_the_mean_size": 16.0, "mean_absolute_difference_in_changes_between_members_as_percent_of_their_mean_size": 5.4}, "optB88-vdW against rev-vdW-DF2": {"on_each_member's_sign": {"agree": 5, "disagree": 0}, "on_each_pair's_order": {"agree": 9, "disagree": 0, "too_close_to_tell": 1}, "mean_difference": -0.43, "mean_absolute_difference_as_percent_of_the_mean_size": 26.0, "mean_absolute_difference_in_changes_between_members_as_percent_of_their_mean_size": 42.5}, "BEEF-vdW against rev-vdW-DF2": {"on_each_member's_sign": {"agree": 5, "disagree": 0}, "on_each_pair's_order": {"agree": 9, "disagree": 0, "too_close_to_tell": 1}, "mean_difference": 0.718, "mean_absolute_difference_as_percent_of_the_mean_size": 43.4, "mean_absolute_difference_in_changes_between_members_as_percent_of_their_mean_size": 32.4}}}, {"quantity": "the change of work function, in eV", "methods_and_checks": ["Plane-wave PAW DFT in VASP 6.6.1, at 0 K with no vibrations. rev-vdW-DF2 relaxed the structures, and r²SCAN+rVV10, optB88-vdW and BEEF-vdW are single points on those. These calculations missed our marks against measured monolayers, as their changes of work function are off by 69 to 87%, mostly too negative, and their energies are unchecked. A second, harder search of 55 random layers found a packing over 0.1 eV lower for 3 of them, by up to 0.3 eV (16%). It moved their changes of work function, which depend strongly on the packing, by about 0.14 eV (12%) on average, and by up to 1.6 eV."], "members": [{"member": "R = butyl", "rev-vdW-DF2": -1.23, "r²SCAN+rVV10": -1.1, "optB88-vdW": -1.18, "BEEF-vdW": -0.99}, {"member": "R = phenyl", "note": "A run with spin in rev-vdW-DF2, on the relaxations' k-points, kept 0.5 μB a cell, which the values leave out.", "rev-vdW-DF2": -1.82, "r²SCAN+rVV10": -1.7, "optB88-vdW": -1.75, "BEEF-vdW": -1.57}, {"member": "R = octyl", "rev-vdW-DF2": -1.35, "r²SCAN+rVV10": -1.22, "optB88-vdW": -1.32, "BEEF-vdW": -1.11}, {"member": "R = dodecyl", "note": "A run with spin in rev-vdW-DF2, on the relaxations' k-points, kept 0.5 μB a cell, which the values leave out.", "rev-vdW-DF2": -1.62, "r²SCAN+rVV10": -1.49, "optB88-vdW": -1.56, "BEEF-vdW": -1.37}, {"member": "R = octadecyl", "note": "A run with spin in rev-vdW-DF2, on the relaxations' k-points, kept 0.4 μB a cell, which the values leave out.", "rev-vdW-DF2": -1.56, "r²SCAN+rVV10": -1.44, "optB88-vdW": -1.51, "BEEF-vdW": -1.32}], "agreement": {"margin": 0.3, "all methods": {"on_each_member's_sign": {"agree": 5, "disagree": 0}, "on_each_pair's_order": {"agree": 4, "disagree": 0, "too_close_to_tell": 6}}, "r²SCAN+rVV10 against rev-vdW-DF2": {"on_each_member's_sign": {"agree": 5, "disagree": 0}, "on_each_pair's_order": {"agree": 4, "disagree": 0, "too_close_to_tell": 6}, "mean_difference": 0.126, "mean_absolute_difference_as_percent_of_the_mean_size": 8.3, "mean_absolute_difference_in_changes_between_members_as_percent_of_their_mean_size": null}, "optB88-vdW against rev-vdW-DF2": {"on_each_member's_sign": {"agree": 5, "disagree": 0}, "on_each_pair's_order": {"agree": 4, "disagree": 0, "too_close_to_tell": 6}, "mean_difference": 0.052, "mean_absolute_difference_as_percent_of_the_mean_size": 3.4, "mean_absolute_difference_in_changes_between_members_as_percent_of_their_mean_size": null}, "BEEF-vdW against rev-vdW-DF2": {"on_each_member's_sign": {"agree": 5, "disagree": 0}, "on_each_pair's_order": {"agree": 4, "disagree": 0, "too_close_to_tell": 6}, "mean_difference": 0.244, "mean_absolute_difference_as_percent_of_the_mean_size": 16.1, "mean_absolute_difference_in_changes_between_members_as_percent_of_their_mean_size": null}}}]}